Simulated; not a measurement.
{"material": "I4₁/a ZrGeO₄(001) on P2₁2₁2₁ Rb₂Se₅(001)", "family": "junctions of semiconductors and insulators", "design": {"substrate": "Rb2Se5", "film": "ZrGeO4", "fit": 1}, "method": "Our DFT code. r²SCAN+rVV10 with PAW at 480 eV and a dipole correction, on two stoichiometric slabs that meet at one interface, in vacuum. A metal's slab is about 12 Å thick, and another's about 18 to 22 Å, or less in the densest crystals. The learned potential PET-MAD, with D3, thins the strained film, relaxes each slab's far face, and searches the placings of a few stored endings. It moves a magnetic metal, and some other magnets, only as a whole, and those thin as a usual metal does. For up to three pairs of endings, DFT then relaxes up to 6 Å on each side of the interface, with the rest of the film rigid, and the same atoms of each slab alone. The values are those of the pair with the highest work of separation less the cost of its two cuts, which is the potential's less what the bare slabs gain in DFT. Band edges are the unstrained bulk crystals' in HSE06, plus spin–orbit shifts from r²SCAN in VASP where an element is as heavy as Cu (in a magnet, only with Se, Br, Te or I). They are lined up by the atoms' potentials in each slab's middle, and followed to the interface along any field there. Where a metal's carriers enter r²SCAN's own bands, they are read just behind the relaxed atoms. The crystals were relaxed once beforehand in VASP's r²SCAN+rVV10, and PET-MAD ranked their faces.", "check_against_measurements": {"summary": "The valence offsets were compared with published measurements on 103 pairs, whatever face was measured, and the conduction offsets on 40, many of them derived from measured gaps. They were 0.91 and 0.93 eV off (root mean square). Half of the valence offsets were within 0.38 eV, but 19 missed by over 1 eV, and the worst by 3.9 eV. Sorted afterwards, those with a face that is said to be made neutral by a partly filled plane, or with a warning of a field, did no better than predicting no change, and those with a gap of over 6 eV were about 1.2 eV off. The work and the dipole are unchecked. About a fifth of the library was added after this comparison: most of its magnets, ordered alloys and semimetals, every crystal of over 24 atoms, and those with Pr, Nd or a noble gas.", "properties": {"valence offset": {"bar": "missed, with a mean error in a change of 0.92 eV, against a bar of 0.35 and 1.76 for predicting no change", "least_change_taken_as_resolved": "0.95 eV"}, "conduction offset": {"bar": "missed, with a mean error in a change of 0.70 eV, against a bar of 0.35 and 1.42 for predicting no change", "least_change_taken_as_resolved": "0.95 eV"}}}, "known_limit": "Our DFT code often warns that a k-mesh, which is shifted off Γ, lacks the crystal's symmetry. For 107 bulk crystals with that warning, the HSE06 gaps were within 0.1 eV of VASP's. Its effect on the slabs is untested.", "no_result": "The band edges of bulk Rb₂Se₅ couldn't be calculated, so no DFT was run on the interface. The electrons did not reach self-consistency.", "run_times": ["r²SCAN+rVV10 potentials and edges of a bulk crystal in our DFT code, 2 runs (12 to 28 atoms): 6 to 22 s each on 16 vCPUs (AMD EPYC).", "HSE06 band edges of a bulk crystal in our DFT code (28 atoms): 33 s on 60 vCPUs (AMD EPYC).", "HSE06 band edges of a bulk crystal in our DFT code (12 atoms): 14 s on 16 vCPUs (AMD EPYC).", "structure search with the learned potential PET-MAD and D3 (126 atoms): 331 s on 16 vCPUs (Intel Xeon)."]}